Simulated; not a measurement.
{"series": "Adsorption of the compounds MCl4 on fluorinated wurtzite ZnO(10-10), with 11.9 F per nm²", "what_changes": "the central atom M", "about": "These values are gathered from the members' own records, and the series may have further members that aren't given here. A pair of members is compared in the methods that have both. The methods disagree on it if two put it in opposite orders, each by more than any stated margin, and it's otherwise too close to tell if one is within that margin. Signs are counted likewise. A percentage is null where the mean size is within the margin. Agreement between methods doesn't show that they're right.", "quantities": [{"quantity": "adsorption energy, in eV", "methods_and_checks": ["Plane-wave PAW DFT, with one adsorbate in a periodic slab's cell. A learned potential proposed the poses, r²SCAN+rVV10 relaxed the best, and the other functionals took its lowest structure, which they relaxed again on metals and left as it was elsewhere, so another form may be lower in them. Each value is for the lowest structure found in which the adsorbate stays whole, counted from the clean slab and the free adsorbate, and is negative for binding. A member that reacted in every start, or in effect in its lowest structure, is missing. Reactions weren't searched for and no barrier was calculated, so a member with no remark on a lower product may be only metastable too. Members can also differ in their cell, as each one's coverage shows, and unlike surfaces in their slab's thickness and in how fully they're ended."], "members": [{"member": "SiCl4", "note": "0.7 per nm²; no bond to the surface; counted from a metastable form of the clean slab; the search also met a lower product of a reaction, at -1.74 eV in r²SCAN+rVV10; its class is unchecked against measurements", "r²SCAN+rVV10": -0.54, "rev-vdW-DF2": -0.37, "RPBE-D3": -0.36, "HSE06-D3": -0.56, "ωB97M-V": -0.53}, {"member": "TiCl4", "note": "0.7 per nm²; Ti bonded to the surface's O at 1.91 Å, with 1 Ti–Cl bond much stretched, with 1 Zn–O and 2 Zn–F bonds of the slab opened; counted from a metastable form of the clean slab; the search also met a lower product of a reaction, at -2.28 eV in r²SCAN+rVV10; its class is unchecked against measurements; its own record has a doubt", "r²SCAN+rVV10": -1.93, "rev-vdW-DF2": -1.03, "RPBE-D3": -0.45, "HSE06-D3": -1.63, "ωB97M-V": -1.83}, {"member": "ZrCl4", "note": "0.7 per nm²; Zr bonded to the surface's O at 2.04 Å, with 3 Zn–F bonds of the slab opened; counted from a metastable form of the clean slab; the search also met a lower product of a reaction, at -2.85 eV in r²SCAN+rVV10; its class is unchecked against measurements", "r²SCAN+rVV10": -2.5, "rev-vdW-DF2": -1.48, "RPBE-D3": -0.75, "HSE06-D3": -2.14, "ωB97M-V": -2.42}, {"member": "HfCl4", "note": "0.7 per nm²; Hf bonded to the surface's O at 2.08 Å, with 2 Zn–F bonds of the slab opened; counted from a metastable form of the clean slab; the search also met a lower product of a reaction, at -3.17 eV in r²SCAN+rVV10; its class is unchecked against measurements", "r²SCAN+rVV10": -2.5, "rev-vdW-DF2": -1.54, "RPBE-D3": -0.88, "HSE06-D3": -2.16, "ωB97M-V": -2.48}], "agreement": {"margin": 0.05, "all methods": {"on_each_member's_sign": {"agree": 4, "disagree": 0}, "on_each_pair's_order": {"agree": 5, "disagree": 0, "too_close_to_tell": 1}}, "rev-vdW-DF2 against r²SCAN+rVV10": {"on_each_member's_sign": {"agree": 4, "disagree": 0}, "on_each_pair's_order": {"agree": 5, "disagree": 0, "too_close_to_tell": 1}, "mean_difference": 0.762, "mean_absolute_difference_as_percent_of_the_mean_size": 40.8, "mean_absolute_difference_in_changes_between_members_as_percent_of_their_mean_size": 40.5}, "RPBE-D3 against r²SCAN+rVV10": {"on_each_member's_sign": {"agree": 4, "disagree": 0}, "on_each_pair's_order": {"agree": 5, "disagree": 0, "too_close_to_tell": 1}, "mean_difference": 1.26, "mean_absolute_difference_as_percent_of_the_mean_size": 67.3, "mean_absolute_difference_in_changes_between_members_as_percent_of_their_mean_size": 75.2}, "HSE06-D3 against r²SCAN+rVV10": {"on_each_member's_sign": {"agree": 4, "disagree": 0}, "on_each_pair's_order": {"agree": 5, "disagree": 0, "too_close_to_tell": 1}, "mean_difference": 0.245, "mean_absolute_difference_as_percent_of_the_mean_size": 13.7, "mean_absolute_difference_in_changes_between_members_as_percent_of_their_mean_size": 18.3}, "ωB97M-V against r²SCAN+rVV10": {"on_each_member's_sign": {"agree": 4, "disagree": 0}, "on_each_pair's_order": {"agree": 5, "disagree": 0, "too_close_to_tell": 1}, "mean_difference": 0.0525, "mean_absolute_difference_as_percent_of_the_mean_size": 2.8, "mean_absolute_difference_in_changes_between_members_as_percent_of_their_mean_size": 5.1}}}]}